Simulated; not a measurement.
{"formula": "Cs2Li2SiTe4", "space_group": "P-1", "property": "orbital make-up of the electronic states", "method": {"name": "r²SCAN+rVV10, with Löwdin's projections of the states", "program": "our DFT code", "known_error": "In our tests on 61 crystals, our DFT code and VASP agreed within 0.05 eV on a centre and 1 point on a share nine times in ten, but another choice of orbitals often changes a share by 10 to 60% of itself, and typically moves a centre by 0.1 eV, or by 0.3 for an early metal's d and 0.7 for a metal's p."}, "notes": ["Our DFT code projects the states on free atoms' orbitals, made orthogonal by Löwdin's method, and our own script averages over energy, so counts and shares are approximate.", "A shell's centre is the mean energy of the middle 80% of its filled states, over all its element's atoms, and its marks are the means around their 10% and 90% points. Its count includes its share of the bonds, so a formally empty shell has one too.", "Energies are from the valence-band top, and states are counted down to −17 eV. A shell may have gaps between its marks, so its centre is a mean and needn't be a level. Weight in a distant band can pull a mark far out, and the centre too.", "The shares of the highest filled and the lowest empty state are means over any states that are degenerate with them. Those within 0.3 eV can differ, since a flatter band nearby can outweigh that state.", "The empty d shell of Cs isn't projected on, so the other atoms' shares take in part of that weight.", "These states are calculated without spin–orbit coupling, which would split Cs 5p and Te 5p.", "The remaining notes are on the crystal's structure and ground state.", "The gap in r²SCAN+rVV10 is typically 20 to 30% too narrow, by our tests."], "caution": "Some of these results are doubtful; see the notes after them.", "values": {"filled_shells": {"Cs 5p": {"electrons_per_atom": 6.0, "centre_eV": -8.38, "lower_mark_eV": -8.7, "upper_mark_eV": -8.1}, "Si 3p": {"electrons_per_atom": 2.5, "centre_eV": null, "lower_mark_eV": null, "upper_mark_eV": -2.4}, "Te 5s": {"electrons_per_atom": 1.8, "centre_eV": -10.17, "lower_mark_eV": -11.6, "upper_mark_eV": -6.5}, "Te 5p": {"electrons_per_atom": 4.8, "centre_eV": -1.48, "lower_mark_eV": -3.8, "upper_mark_eV": -0.3}}, "shares_within_0.3_eV_of_the_valence_band_top_percent": {"Te 5p": 95, "the rest": 4}, "shares_within_0.3_eV_of_the_conduction_band_bottom_percent": {"Te 5p": 45, "Si 3p": 4, "Te 5s": 3, "the rest": 48}, "shares_of_the_highest_filled_state_percent": {"Te 5p": 96, "Si 3p": 1, "the rest": 2}, "shares_of_the_lowest_empty_state_percent": {"Te 5p": 40, "Te 5s": 8, "Si 3p": 4, "the rest": 48}}, "structure": {"cell": {"a": 7.513, "b": 7.626, "c": 11.666, "alpha": 75.34, "beta": 88.75, "gamma": 87.01}, "sites": [["Cs", "2i", 0.1521, 0.4712, 0.2723], ["Cs", "2i", 0.3008, 0.2384, 0.929], ["Li", "2i", 0.1923, 0.9336, 0.4611], ["Li", "2i", 0.4591, 0.2698, 0.5858], ["Si", "2i", 0.3246, 0.8638, 0.739], ["Te", "2i", 0.1307, 0.1339, 0.6239], ["Te", "2i", 0.1956, 0.7329, 0.9368], ["Te", "2i", 0.3387, 0.6252, 0.6192], ["Te", "2i", 0.3734, 0.0108, 0.2499]], "relaxed_in": "r²SCAN+rVV10", "starting_structure": "a guess, made by putting other elements into another crystal's structure, and relaxing or resizing it with learned potentials"}, "ground_state": {"method": "r²SCAN+rVV10", "program": "our DFT code", "energy_above_hull_meV_per_atom": 0, "magnetic_order": "none"}, "notes_on_the_results": {"notes": ["Part of Si 3p lies far down, among the s bands, which pull its lower mark down to −10.3 eV, and can pull its centre too, which comes out at −4.61 eV, so neither is given as a value.", "The highest energy at which Cs 5p holds most of the states is −7.98 eV, and the next band begins 1.40 eV above that.", "The rest of the states lies in shells that aren't named, such as most elements' outer s, or in no orbital, as between the atoms. At the conduction-band bottom it is so large that the named shells are a poor description. Most metals' empty p shells aren't projected on, so their neighbours' counts and shares take in part of that weight."]}, "run_times": {"this_property": ["Our DFT code, r²SCAN+rVV10 single point with density of states (18 atoms, 48 k-points, 320-point k-mesh for the density of states): 2.7 min on 16 vCPUs (Intel Xeon)."]}}